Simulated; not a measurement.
{"material": "amorphous Si₇₄Y₁₈Al₈ oxynitride with 8% N", "family": "silicate, aluminate and oxynitride glasses", "design": {"Al": 8, "Mg": 0, "Sr": 0, "La": 0, "Y": 18, "Sc": 0, "Ta": 0, "Ti": 0, "nitrogen": 8}, "nominal_atomic_percent": {"Si": 26.45, "Y": 6.43, "Al": 2.86, "O": 59.12, "N": 5.14}, "method": "One small cell of this glass, which a learned potential quenched from the melt. r²SCAN in the DFT code relaxed the atoms without spin, in a cell whose volume the potential had set, and HSE06 was run on the result. A gap lies between a cell's highest filled and lowest empty levels at Γ, so tail and defect states count. The formation energy is from the elements' crystals and O₂ and N₂ molecules, with no correction. The quench is many orders of magnitude faster than any real melt's, and the glass has no hydrogen or pores, so a deposited film may be denser or lighter. This composition may crystallise, unmix or lose nitrogen when it is really melted.", "check_against_measurements": "None of these values has been checked against measurements.", "atoms_in_the_cell": {"Al": 2, "N": 4, "O": 48, "Si": 21, "Y": 6}, "shows_crystalline_order": false, "formation_energy_ev_per_atom": -2.925, "r2scan_gap_ev": 4.572, "hse06_gap_ev": 5.656, "relaxation": {"converged": true, "steps": 5, "energy_change_ev": -0.094, "largest_force_left_ev_per_angstrom": 0.044}, "structure_from_the_learned_potential": {"cubic_cell_side_angstrom": 10.457, "positions_angstrom": {"Al": [[6.387, 7.882, 0.078], [9.03, 3.247, 1.131]], "N": [[3.659, 5.251, 7.96], [7.9, 8.264, 9.437], [5.391, 4.071, 1.072], [5.404, 5.625, 3.361]], "O": [[8.129, 1.626, 5.766], [8.069, 10.175, 4.112], [0.175, 8.065, 9.576], [6.652, 0.972, 8.025], [6.829, 6.415, 1.054], [7.564, 3.184, 10.182], [7.631, 4.102, 2.411], [2.11, 8.54, 0.904], [4.112, 0.1, 7.811], [10.309, 0.137, 5.269], [10.409, 1.93, 7.27], [3.274, 4.708, 5.056], [5.7, 0.109, 5.612], [3.77, 5.985, 0.331], [7.334, 5.818, 5.176], [6.134, 8.87, 7.489], [0.935, 0.513, 0.985], [8.55, 9.45, 6.787], [3.046, 3.623, 10.182], [6.233, 8.146, 4.312], [0.91, 2.556, 4.774], [4.939, 6.485, 5.932], [3.09, 2.578, 7.689], [0.149, 6.287, 2.779], [5.275, 3.209, 9.022], [1.414, 9.746, 3.135], [10.032, 2.405, 10.105], [0.13, 3.888, 2.01], [2.019, 0.574, 6.38], [8.069, 4.412, 7.507], [5.705, 1.405, 0.689], [5.688, 0.117, 3.025], [5.554, 9.185, 0.779], [1.778, 0.785, 9.071], [8.169, 6.883, 7.336], [3.495, 0.225, 1.568], [3.839, 9.183, 4.373], [9.236, 5.115, 0.401], [5.122, 2.99, 3.982], [5.549, 6.902, 9.259], [9.858, 5.298, 5.696], [9.683, 10.438, 9.433], [8.661, 1.783, 2.163], [1.202, 6.05, 0.392], [2.734, 7.507, 9.093], [3.167, 4.327, 2.49], [9.189, 9.042, 1.209], [2.298, 6.929, 5.971]], "Si": [[0.055, 5.445, 1.409], [8.427, 5.542, 6.341], [5.385, 9.557, 4.342], [7.673, 8.42, 7.733], [3.736, 4.489, 0.944], [5.983, 2.872, 0.018], [5.666, 10.436, 7.272], [6.422, 5.121, 2.017], [0.653, 1.493, 5.917], [3.979, 6.452, 9.216], [2.766, 0.995, 7.802], [4.288, 4.33, 3.766], [8.646, 0.09, 5.565], [1.551, 7.516, 10.233], [0.403, 1.032, 9.947], [5.108, 0.089, 1.464], [2.067, 9.949, 1.663], [5.981, 6.572, 4.683], [9.335, 8.943, 10.083], [3.736, 3.676, 8.669], [3.471, 5.865, 6.284]], "Y": [[7.062, 2.036, 3.712], [0.788, 4.66, 4.175], [7.733, 5.593, 9.393], [8.422, 2.216, 8.082], [1.971, 8.954, 5.143], [9.713, 10.449, 2.667]]}}, "structure_relaxed_by_dft": {"cubic_cell_side_angstrom": 10.457, "positions_angstrom": {"Al": [[6.377, 7.881, 0.083], [9.044, 3.243, 1.133]], "N": [[3.678, 5.246, 7.962], [7.889, 8.284, 9.433], [5.398, 4.074, 1.075], [5.42, 5.627, 3.355]], "O": [[8.145, 1.634, 5.79], [8.06, 10.2, 4.114], [0.164, 8.073, 9.57], [6.658, 0.92, 8.031], [6.839, 6.411, 1.039], [7.567, 3.179, 10.188], [7.659, 4.121, 2.41], [2.088, 8.548, 0.893], [4.1, 0.097, 7.803], [10.293, 0.12, 5.268], [10.392, 1.899, 7.295], [3.279, 4.731, 5.043], [5.716, 0.097, 5.615], [3.763, 5.975, 0.331], [7.353, 5.818, 5.156], [6.105, 8.837, 7.464], [0.914, 0.508, 0.981], [8.515, 9.465, 6.784], [3.059, 3.605, 10.191], [6.246, 8.147, 4.318], [0.859, 2.547, 4.796], [4.963, 6.484, 5.922], [3.089, 2.579, 7.689], [0.181, 6.272, 2.786], [5.278, 3.174, 9.034], [1.408, 9.74, 3.123], [10.051, 2.415, 10.104], [0.131, 3.9, 1.997], [2.006, 0.579, 6.379], [8.073, 4.427, 7.493], [5.71, 1.399, 0.708], [5.684, 0.103, 3.025], [5.539, 9.183, 0.778], [1.777, 0.779, 9.067], [8.163, 6.895, 7.331], [3.489, 0.226, 1.569], [3.857, 9.165, 4.397], [9.25, 5.145, 0.393], [5.124, 2.997, 3.981], [5.524, 6.918, 9.254], [9.867, 5.319, 5.7], [9.664, 10.452, 9.455], [8.664, 1.783, 2.162], [1.191, 6.059, 0.373], [2.724, 7.505, 9.089], [3.167, 4.337, 2.486], [9.186, 9.004, 1.214], [2.345, 6.966, 6.003]], "Si": [[0.069, 5.452, 1.412], [8.438, 5.557, 6.333], [5.4, 9.553, 4.348], [7.652, 8.424, 7.724], [3.742, 4.479, 0.947], [5.988, 2.864, 0.036], [5.658, 10.413, 7.271], [6.438, 5.121, 2.013], [0.618, 1.478, 5.929], [3.963, 6.454, 9.227], [2.755, 0.996, 7.795], [4.299, 4.334, 3.753], [8.632, 0.1, 5.567], [1.538, 7.522, 10.229], [0.402, 1.037, 9.942], [5.099, 0.086, 1.468], [2.054, 9.957, 1.654], [5.997, 6.57, 4.67], [9.331, 8.954, 10.092], [3.747, 3.664, 8.677], [3.499, 5.875, 6.275]], "Y": [[7.078, 2.046, 3.718], [0.774, 4.643, 4.163], [7.77, 5.612, 9.387], [8.411, 2.225, 8.082], [1.979, 8.962, 5.135], [9.697, 10.429, 2.673]]}}, "run_times": ["a learned potential's quench at 7 K/ps in LAMMPS, 4 melts to a run, 4 runs (400 atoms): 3,983 to 4,786 s each on 4 vCPUs (AMD EPYC).", "a learned potential's quench of 6 small cells in LAMMPS (81 atoms): 250 s on 4 vCPUs (AMD EPYC).", "r²SCAN relaxation, 6 runs (79 to 81 atoms): 16 to 44 s each on 16 vCPUs (AMD EPYC, Intel Xeon).", "r²SCAN single point, 6 runs (79 to 81 atoms): 6 to 14 s each on 16 vCPUs (AMD EPYC, Intel Xeon).", "HSE06 single point, 6 runs (79 to 81 atoms): 11 to 24 s each on 16 vCPUs (AMD EPYC, Intel Xeon)."]}